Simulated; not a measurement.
{"series": "Substitutional Ar at the 1/2⟨111⟩ 71° mixed dislocation in bcc elements", "what_changes": "the host", "about": "These values are gathered from the members' own records, and the series may have further members that aren't given here. A pair of members is compared in the methods that have both. The methods disagree on it if two put it in opposite orders, each by more than any stated margin, and it's otherwise too close to tell if one is within that margin. Signs are counted likewise. A percentage is null where the mean size is within the margin. Agreement between methods doesn't show that they're right.", "quantities": [{"quantity": "the binding energy at the best place found, in eV (positive for attraction)", "methods_and_checks": ["Plane-wave PAW DFT, on periodic arrays of dislocations 1 to 4 nm apart. PBEsol relaxed the structures, or RPBE those of Fe, Co and Ni, and the other methods are single points. This kind of calculation narrowly missed its check against measurements. r²SCAN gave 9 of 13 bindings within a factor of 1.5 (median error 18%), while H in Al, N in Fe, O in Ta and Ag in Al were 36 to 70% too weak. Differences between like cases had 13 of 16 signs right, but a median error of 53%, where 50% was allowed. That covers only the hosts Al, Fe, Ni, Cu, Ag, Ta and W."], "members": [{"member": "Nb", "PBEsol": 0.89, "r²SCAN": 0.89, "RPBE": 0.8}, {"member": "Mo", "PBEsol": 1.81, "r²SCAN": 2.27, "RPBE": 2.05}, {"member": "Ta", "PBEsol": 1.05, "r²SCAN": 1.06, "RPBE": 0.93}, {"member": "W", "PBEsol": 2.31, "r²SCAN": 2.77, "RPBE": 2.45}], "agreement": {"margin": 0.03, "all methods": {"on_each_member's_sign": {"agree": 4, "disagree": 0}, "on_each_pair's_order": {"agree": 6, "disagree": 0}}, "r²SCAN against PBEsol": {"on_each_member's_sign": {"agree": 4, "disagree": 0}, "on_each_pair's_order": {"agree": 6, "disagree": 0}, "mean_difference": 0.232, "mean_absolute_difference_as_percent_of_the_mean_size": 15.3, "mean_absolute_difference_in_changes_between_members_as_percent_of_their_mean_size": 36.5}, "RPBE against PBEsol": {"on_each_member's_sign": {"agree": 4, "disagree": 0}, "on_each_pair's_order": {"agree": 6, "disagree": 0}, "mean_difference": 0.0425, "mean_absolute_difference_as_percent_of_the_mean_size": 9.7, "mean_absolute_difference_in_changes_between_members_as_percent_of_their_mean_size": 26.1}}}]}